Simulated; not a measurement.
{"series": "Adsorption of SiH3(NSi2H6) on rutile TiO₂(110)", "what_changes": "how the surface is ended", "about": "These values are gathered from the members' own records, and the series may have further members that aren't given here. A pair of members is compared in the methods that have both. The methods disagree on it if two put it in opposite orders, each by more than any stated margin, and it's otherwise too close to tell if one is within that margin. Signs are counted likewise. A percentage is null where the mean size is within the margin. Agreement between methods doesn't show that they're right.", "quantities": [{"quantity": "adsorption energy, in eV", "methods_and_checks": ["Plane-wave PAW DFT, with one adsorbate in a periodic slab's cell. A learned potential proposed the poses, r²SCAN+rVV10 relaxed the best, and the other functionals took its lowest structure, which they relaxed again on metals and left as it was elsewhere, so another form may be lower in them. Each value is for the lowest structure found in which the adsorbate stays whole, counted from the clean slab and the free adsorbate, and is negative for binding. A member that reacted in every start, or in effect in its lowest structure, is missing. Reactions weren't searched for and no barrier was calculated, so a member with no remark on a lower product may be only metastable too. Members can also differ in their cell, as each one's coverage shows, and unlike surfaces in their slab's thickness and in how fully they're ended."], "members": [{"member": "bare rutile TiO₂(110)", "note": "0.9 per nm²; H bonded to the surface's Ti at 2.15 Å; the search also met a lower product of a reaction, at -2.41 eV in r²SCAN+rVV10; that product may have a partly filled band, so its energy may depend more than usual on the coverage; its class is unchecked against measurements; its own record has a doubt", "r²SCAN+rVV10": -0.92, "rev-vdW-DF2": -0.79, "RPBE-D3": -0.93, "HSE06-D3": -1.21, "ωB97M-V": -0.99}, {"member": "chlorinated rutile TiO₂(110), with 2.6 terminal Cl and 2.6 bridging Cl per nm²", "note": "0.9 per nm²; H bonded to the surface's Ti at 2.15 Å; the search also met a lower product of a reaction, at -2.01 eV in r²SCAN+rVV10; that product may have a partly filled band, so its energy may depend more than usual on the coverage; its class is unchecked against measurements; its own record has a doubt", "r²SCAN+rVV10": -0.94, "rev-vdW-DF2": -0.79, "RPBE-D3": -0.84, "HSE06-D3": -1.26, "ωB97M-V": -1.07}, {"member": "fluorinated rutile TiO₂(110), with 5.2 terminal F and 5.2 bridging F per nm²", "note": "0.9 per nm²; no bond to the surface; counted from a metastable form of the clean slab; the search also met a lower product of a reaction, at -2.95 eV in r²SCAN+rVV10; that product may have a partly filled band, so its energy may depend more than usual on the coverage; its class is unchecked against measurements; its own record has a doubt", "r²SCAN+rVV10": -0.42, "rev-vdW-DF2": -0.37, "RPBE-D3": -0.43, "HSE06-D3": -0.59}], "agreement": {"margin": 0.05, "all methods": {"on_each_member's_sign": {"agree": 3, "disagree": 0}, "on_each_pair's_order": {"agree": 2, "disagree": 1}}, "rev-vdW-DF2 against r²SCAN+rVV10": {"on_each_member's_sign": {"agree": 3, "disagree": 0}, "on_each_pair's_order": {"agree": 2, "disagree": 0, "too_close_to_tell": 1}, "mean_difference": 0.11, "mean_absolute_difference_as_percent_of_the_mean_size": 14.5, "mean_absolute_difference_in_changes_between_members_as_percent_of_their_mean_size": 19.2}, "RPBE-D3 against r²SCAN+rVV10": {"on_each_member's_sign": {"agree": 3, "disagree": 0}, "on_each_pair's_order": {"agree": 2, "disagree": 0, "too_close_to_tell": 1}, "mean_difference": 0.0267, "mean_absolute_difference_as_percent_of_the_mean_size": 5.3, "mean_absolute_difference_in_changes_between_members_as_percent_of_their_mean_size": 21.2}, "HSE06-D3 against r²SCAN+rVV10": {"on_each_member's_sign": {"agree": 3, "disagree": 0}, "on_each_pair's_order": {"agree": 2, "disagree": 0, "too_close_to_tell": 1}, "mean_difference": -0.26, "mean_absolute_difference_as_percent_of_the_mean_size": 34.2, "mean_absolute_difference_in_changes_between_members_as_percent_of_their_mean_size": 28.8}, "ωB97M-V against r²SCAN+rVV10": {"on_each_member's_sign": {"agree": 2, "disagree": 0}, "on_each_pair's_order": {"agree": 0, "disagree": 0, "too_close_to_tell": 1}, "mean_difference": -0.1, "mean_absolute_difference_as_percent_of_the_mean_size": 10.8, "mean_absolute_difference_in_changes_between_members_as_percent_of_their_mean_size": null}}}]}